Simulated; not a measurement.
{"reaction": "AlH2(CH3) + SiH4 → AlH3 + SiH3CH3", "what": "Exchange of ligands in the gas: CH3 on Al changes places with H on the Si of SiH4.", "about": "One reaction of two uncharged molecules in the gas. The first is a precursor for atomic layer or chemical vapour deposition, a fragment of one or the product of its earlier exchanges, and the other a co-reactant, etchant, by-product or radical that it may meet. Such reactions run where doses overlap, and are only analogues of those on a surface. The reaction was listed by rule, so the same pair may react faster in another way, and its molecules may never have been made. Each is taken as a monomer, though some, such as BH3 and many of Al's, dimerise. Formulas show which atoms are joined, and no multiple bonds.", "method": {"program": "PySCF 2.15.1, in Gaussian basis sets with density fitting. Elements beyond Kr have scalar-relativistic core potentials, and lighter ones no relativity.", "search": "The learned potential OrbMol-v2 searched each molecule's shapes, conformers and spins. It sought the path from random guesses with the bonds half made, and by drawing the free molecules together, and followed each saddle down on both sides. Isomers of one complex are taken to interconvert freely.", "structures": "The lowest few forms of each molecule and the lowest path's saddles were relaxed in ωB97X-D3(BJ), in def2-TZVP with def2-SVP on C and H. So were that path's intermediates, and the reactants' complex and the deepest one where the potential binds them by over 34 kJ/mol, in one whole spin. That functional also gave the harmonic vibrations (by finite differences), the dipoles, the Mayer bond orders and the Hirshfeld charges, whose free atoms are spherical, spin-restricted Hartree–Fock ones.", "energies": "Single points on those structures in def2-TZVPD, with no counterpoise correction. ωB97M-V is the main method, and each molecule has the spin that is lowest in it. Open shells are unrestricted, and so is a singlet saddle, pair's complex or molecule with a partly filled d shell, where ωB97X-D3(BJ) finds that lower. Those states were tested for stability only in that functional, from which the others start. The d⁰ molecules of Cr, Ru and Os were tested too, unless a doubt says otherwise, but are taken as open shells only where all four functionals prefer that by 8 kJ/mol or more, since exact exchange favours it. Other singlet molecules are restricted and untested. r²SCAN has no exact exchange, and usually puts barriers too low. Spin–orbit coupling is left out, but for the levels of free O, OH and halogen atoms, which are from separate first-order PBE0 runs in our DFT code.", "CCSD(T)": "On restricted Hartree–Fock orbitals with a frozen core, in def2-TZVPP, plus MP2's change on going to def2-QZVPP. It isn't extrapolated to a complete basis. Transition metals' outer s and p shells, and the d shells of Ga to Br and In to I, are correlated in these valence bases with no counterpoise correction, which overbinds their saddles and complexes (by up to 26 kJ/mol, or 39%, in a few tests in MP2).", "thermal_terms": "Ideal gases at 1 bar, of rigid rotors with unscaled harmonic vibrations, each in one conformer. The entropy of modes under about 100 cm⁻¹ is damped by Grimme's formula. All the methods share these terms.", "rates": "Transition-state theory from the free reactants over each saddle, with Eckart's tunnelling. That is in series with their meeting, as hard spheres 5 Å across, and with the products' parting, by detailed balance with such a meeting (or for a single product, with its falling apart at kT/h). They're forward rates, in the limit of high pressure, with any complex in a steady state. An error of 10 kJ/mol changes one eightfold at 300 °C. The shared entropies' error can be tenfold too, and isn't in the spread."}, "known_errors": ["Against measurements on small molecules, ωB97M-V missed three of our five marks. Its reaction enthalpies are off by 7 kJ/mol on average (8%) in 27 cases with no transition metal, which passed, and by 20 (24%) in 14 with one, which missed. Its 16 rates of abstraction are off threefold on average, which passed. Its 12 other rates are off twentyfold, and their changes between like cases by 106%, which missed. The worst are its only two of transition metals: Ti(NMe2)4 with NH3 is ten million times too slow, for no known reason, and Fe(CO)4 with H2, which changes spin, 20,000 times too fast. Its 20 activation energies are off by 7 kJ/mol (42%), which missed. In that order CCSD(T), which lacks that Ti case, is off by 6%, 16%, elevenfold, eightfold and 21%. Four more cases have no calculated rate. Nearly all the rates are of silanes and germanes, and none is of Mo, W, Ru, Rh or Ir, nor of an exchange between centres, a silylation, an addition to an oxo or a transfer of O.", "In 47 random cases with a rate, most of them small, a separate search from other random starts gave one over ten times higher in 1 (2%), by 300,000 times, and over ten times lower in 2.", "DFT refines only the potential's lowest saddle for a stage, unless that fails. "], "molecules": {"AlH2(CH3)": {"spin": "singlet", "reacting_bonds": ["Al–C 1.95 Å, order 1.07"], "charges_e": ["Al +0.52"], "dipole_D": 0.82, "symmetry_number": 2}, "SiH4": {"spin": "singlet", "reacting_bonds": ["Si–H 1.48 Å, order 0.96"], "charges_e": ["Si +0.29"], "dipole_D": 0.0, "symmetry_number": 12}, "AlH3": {"spin": "singlet", "reacting_bonds": ["Al–H 1.59 Å, order 0.95"], "charges_e": ["Al +0.49"], "dipole_D": 0.0, "symmetry_number": 6}, "SiH3CH3": {"spin": "singlet", "reacting_bonds": ["Si–C 1.87 Å, order 1.10"], "charges_e": ["Si +0.31"], "dipole_D": 0.83, "symmetry_number": 3}}, "reaction_enthalpy_at_298_K_kJ_mol": {"ωB97M-V": 3.7, "PW6B95-D3(BJ)": 4.3, "PBE0-D3(BJ)": 3.5, "r²SCAN-D4": 5.5, "CCSD(T)": 3.9, "range": "2.0 kJ/mol, of values near zero", "signs": "agree"}, "of_which_zero_point_kJ_mol": 1.1, "reaction_entropy_at_298_K_J_mol_K": -12.5, "ωB97M-V_reaction_free_energy_at_1_bar_kJ_mol": {"100 °C": 8.1, "200 °C": 8.9, "300 °C": 9.6, "400 °C": 10.3}, "paths": [{"whole_spin": "singlet", "tries": 192, "path": "The lowest found. A lower one may exist.", "stages": [{"saddle_between": "the reactants' complex and the products' complex, by descents in DFT", "imaginary_mode_cm-1": "399i", "enthalpy_over_the_free_reactants_at_298_K_kJ_mol": {"ωB97M-V": 91.1, "PW6B95-D3(BJ)": 80.6, "PBE0-D3(BJ)": 75.1, "r²SCAN-D4": 75.2, "CCSD(T)": 94.2, "range": "19.1 kJ/mol, 23% of their mean size", "signs": "agree"}, "of_which_zero_point_kJ_mol": 14.6, "entropy_at_298_K_J_mol_K": -155.3, "parting": ["Al–C 2.08 Å, order 0.62", "Si–H 1.69 Å, order 0.44"], "forming": ["Al–H 1.66 Å, order 0.46", "Si–C 2.25 Å, order 0.54"], "other_bonds_between_the_two": ["Al–Si 2.61 Å, order 0.33"], "charge_on_the_first_reactants_atoms_e": 0.02, "structure_Å": "Al 0.00 0.00 0.00; C 0.36 -0.87 1.86; H -0.23 -1.73 2.20; H 1.24 -0.74 2.49; H -0.27 0.02 2.11; H 0.72 1.40 -0.06; H -1.51 -0.29 -0.37; Si 1.67 -1.97 0.40; H 0.93 -1.09 -0.84; H 2.89 -1.15 0.34; H 1.64 -3.03 -0.66; H 1.76 -2.84 1.62"}]}], "rates": {"°C": [100, 200, 300, 400], "log10_rate_constant_cm3_per_molecule_and_s": {"ωB97M-V": [-27.2, -24.3, -22.3, -20.9], "PW6B95-D3(BJ)": [-25.7, -23.1, -21.4, -20.1], "PBE0-D3(BJ)": [-24.9, -22.5, -20.9, -19.7], "r²SCAN-D4": [-25.0, -22.5, -20.9, -19.7], "CCSD(T)": [-27.6, -24.6, -22.6, -21.2], "range": [2.7, 2.1, 1.7, 1.5]}, "ωB97M-V_log10_chance_per_collision": [-17.9, -15.0, -13.1, -11.8], "ωB97M-V_limited_at_300_°C_by": "a saddle", "ωB97M-V_tunnelling_factor_at_the_highest_saddle": [1.1, 1.1, 1.0, 1.0]}, "run_times": ["search over shapes, conformers and spins, with the learned potential OrbMol-v2, 4 runs (4 to 8 atoms): 13 to 23 s each on 4 vCPUs (AMD EPYC, Intel Xeon).", "ωB97X-D3(BJ) relaxations and vibrations, and single points in four functionals, in PySCF, 4 runs (4 to 8 atoms): 15 to 72 s each on 4 vCPUs (AMD EPYC).", "search for a reaction's path, with the learned potential OrbMol-v2, 2 runs (12 atoms): 216 to 431 s each on 16 vCPUs (AMD EPYC).", "ωB97X-D3(BJ) saddle search and vibrations, and single points in four functionals, in PySCF (12 atoms): 547 s on 4 vCPUs (AMD EPYC).", "CCSD(T) in a triple-zeta basis, and MP2 in that and a quadruple-zeta one, in PySCF (12 atoms): 217 s on 8 vCPUs (AMD EPYC).", "CCSD(T) in a triple-zeta basis, and MP2 in that and a quadruple-zeta one, in PySCF, 4 runs (4 to 8 atoms): 7 to 39 s each on 4 vCPUs (AMD EPYC)."]}